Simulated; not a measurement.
{"material": "P4₂/mnm IrO₂(101) on P6₃/mmc SrAgP(10-12)", "family": "metals on semiconductors and insulators", "design": {"substrate": "SrAgP", "film": "IrO2", "fit": 1}, "method": "One abrupt interface between two stoichiometric slabs in vacuum, at 0 K, with the film strained to the substrate. Indices are on the axes of each space group's standard setting. Each crystal was relaxed beforehand in r²SCAN+rVV10 in VASP. The learned potential PET-MAD ranked its faces and endings, and with D3 chose the arrangement, and but for magnetic metals and some other magnets set the film's thinning and inner displacements and each slab's far face, which DFT holds as they are. r²SCAN+rVV10 in our DFT code (PAW, 480 eV, dipole correction) relaxed up to 6 Å on each side of the interface, and the same atoms of each slab alone, for up to three pairs of endings. The values are those of the pair with the highest work of separation less the cost of its two cuts, which is the potential's less what the bare slabs gain in DFT. Band edges are those of the unstrained bulk crystals in HSE06, plus any spin–orbit shift from r²SCAN in VASP, lined up by the atoms' potentials in each slab's middle, and followed to the interface along any field there.", "check_against_measurements": {"summary": "The barriers were compared with published measurements on 249 pairs, whatever face was measured and with a pair's two barriers related by its measured gap, and were 0.45 eV off for electrons and 0.53 for holes (root mean square), with the largest misses on wide gaps. Their differences between two substrates under one metal beat predicting none, though for electrons only narrowly without the gaps of over 5 eV, but those between two metals on one substrate didn't: they were 0.44 eV off against 0.38, though 70% of those measured at 0.2 eV or more had the right sign. The works were compared with those of 62 pairs, mostly from liquid drops on ceramics or glass and then raised by 28% (the median by which the solid metals' calculated surface energies exceed their liquids' measured surface tensions), and were 0.76 J/m² too high on average, most of all on nitrides, SiC and diamond, and their differences were worse than predicting none (1.04 against 0.54 J/m²). The dipole is unchecked. Where two metals' barriers were calculated to differ by 0.65 eV or more, the measured difference was typically a third of that, so a ranking of metals is the calculation's, and may not hold in real contacts. The 25 electron barriers that were calculated at 0.6 eV or less, with 1.5 eV or more for holes, were 0.5 eV too low on average. About a fifth of the library was added after this comparison: most of its magnets, ordered alloys and semimetals, every crystal of over 24 atoms, and those with Pr, Nd or a noble gas. Eleven electron barriers with those metals, seven of them Cr's, were then 0.77 eV off, or 0.43 without Cr on BN, which was 2.2 eV too low. Three more were stopped unfinished.", "properties": {"electron barrier": {"bar": "missed, with an error in a change of substrate of 0.63 eV, against a bar of 0.40 and 1.31 for predicting no change", "least_change_taken_as_resolved": "0.65 eV"}, "hole barrier": {"bar": "missed, with an error in a change of substrate of 0.80 eV, against a bar of 0.40 and 1.71 for predicting no change", "least_change_taken_as_resolved": "0.8 eV"}}, "failed": {"a barrier's change between two metals on one substrate": "an error of 0.44 eV, against a bar of 0.40 and 0.38 for predicting no change", "work of separation": "an error in a change of 1.04 J/m², against a bar of 0.45 and 0.54 for predicting no change"}}, "known_limit": "Against measurements of liquid metals on crystals with a gap, this method's works of separation did worse than predicting no change. They are those of ideal, clean faces, and can be many times the measured ones, above all on diamond, SiC and nitrides.", "warnings": ["Nothing tests how far the two crystals would react in time, or whether this interface could be grown. Other faces, endings or oxygen contents can give very different values."], "caution": "Some of these results are doubtful; see the notes after them.", "substrate": {"formula": "SrAgP", "space_group": "P6_3/mmc", "lattice_lengths_A": [4.394, 4.394, 8.251], "face": "(10-12)", "cells_in_the_ending": 1, "outer_planes_before_relaxing": "AgP, Sr₂ at 0.5 Å, AgP at 0.9 Å, AgP at 2.8 Å", "on_the_relaxed_bare_face": "each element's outermost atom lies at a depth of 0.0 Å for Ag, 0.1 Å for P and 0.2 Å for Sr", "hse06_gap_eV": 0.94, "r2scan_rvv10_gap_without_spin_orbit_coupling_eV": 0.6, "spin_orbit_coupling_included": true, "bare_ionisation_energy_eV": 3.3, "bare_electron_affinity_eV": 2.36}, "film": {"formula": "IrO2", "space_group": "P4_2/mnm", "lattice_lengths_A": [4.47, 4.47, 3.159], "face": "(101)", "cells_in_the_ending": 1, "outer_planes_before_relaxing": "O₂, Ir₂ at 0.8 Å, O₂ at 1.6 Å, O₂ at 2.6 Å", "on_the_relaxed_bare_face": "each element's outermost atom lies at a depth of 0.0 Å for O and 0.8 Å for Ir", "note": "The lattice lengths are the unstrained crystal's, and the bare levels the strained film's.", "bare_work_function_eV": 5.4}, "fit": "2 cells of IrO₂(101) on 1 of SrAgP(10-12), with [010] along [1-210], in 49.3 Å² and 108 atoms; the film is strained by +2.5% and −1.7% in the plane and −0.2% along its normal", "values": {"electron_barrier_eV": 1.19, "hole_barrier_eV": -0.24, "work_of_separation_J_per_m2": 1.93, "shortest_distance_across_A": 2.21, "interface_dipole_eV": 1.86}, "standard_errors": {"electron_barrier_eV": 0.24, "hole_barrier_eV": 0.24, "interface_dipole_eV": 0.24}, "definitions": {"electron_barrier_eV": "The substrate's conduction edge less the Fermi level.", "hole_barrier_eV": "The Fermi level less the substrate's valence edge.", "work_of_separation_J_per_m2": "The energy to part the interface into two relaxed slabs, with the film still strained.", "shortest_distance_across_A": "The shortest distance between an atom of the substrate and one of the film.", "interface_dipole_eV": "How far joining raises the film's levels against the substrate's, from where a common vacuum level puts them.", "standard_errors": "Rough allowances for tied endings, a field in a slab, charge in r²SCAN's bands or a semimetal's gap on the k-mesh. They aren't statistical, and leave out the method's own error."}, "search": ["the learned potential PET-MAD, with D3's dispersion, relaxed 32 placings, and has a work of separation of 2.01 J/m² for this one", "SrAgP ends, before relaxing and in one cell of its face, in AgP, Sr₂ at 0.5 Å, AgP at 0.9 Å, AgP at 2.8 Å", "IrO₂ ends, before relaxing and in one cell of its face, in O₂, Ir₂ at 0.8 Å, O₂ at 1.6 Å, O₂ at 2.6 Å"], "other_endings": [], "bonding": "shortest distance across 2.21 Å (O–Ag, the film's atom first); contacts within 1.17 times their covalent radii and 0.7 Å of both atoms' shortest: O–Ag 4.1 per nm² at 2.21–2.43 Å, Ir–P 2.0 per nm² at 2.39 Å, O–Sr 8.1 per nm² at 2.45–2.50 Å, Ir–Ag 2.0 per nm² at 2.79 Å, Ir–Sr 2.0 per nm² at 3.06 Å", "structure": {"cell_A": [[4.394, 0.0, 0.0], [0.0, 11.225, 0.0], [0.0, 0.0, 48.0]], "symbols": "Ag P Sr Sr Ag P Ag P Sr Sr Ag P Ag P Sr Sr Ag P Ag P Sr Sr Ag P Ag P Sr Sr Ag P Ag P Sr Sr Ag P Ag P Sr Sr Ag P Ag P Sr Sr Ag P O O Ir Ir O O O O Ir Ir O O O O Ir Ir O O O O Ir Ir O O O O Ir Ir O O O O Ir Ir O O O O Ir Ir O O O O Ir Ir O O O O Ir Ir O O O O Ir Ir O O", "substrate_atoms": 48, "positions_from_the_learned_potential_A": [[2.2, 1.33, 7.13], [0.0, 6.69, 7.15], [2.2, 4.59, 7.3], [4.39, 9.91, 7.54], [2.2, 7.66, 7.78], [0.0, 1.97, 7.78], [0.0, 3.76, 9.65], [2.2, 9.41, 9.73], [4.39, 6.97, 10.2], [2.2, 1.39, 10.26], [0.0, 10.21, 10.71], [2.2, 4.55, 10.68], [2.2, 6.31, 12.53], [4.39, 0.7, 12.53], [2.2, 9.55, 13.0], [4.39, 3.94, 13.0], [2.2, 1.56, 13.47], [0.0, 7.17, 13.47], [4.39, 8.89, 15.33], [2.2, 3.28, 15.33], [4.39, 0.91, 15.8], [2.2, 6.52, 15.8], [0.0, 4.14, 16.26], [2.2, 9.75, 16.26], [2.2, 0.25, 18.13], [4.39, 5.86, 18.13], [2.2, 3.49, 18.59], [4.39, 9.1, 18.59], [2.2, 6.72, 19.06], [0.0, 1.11, 19.06], [4.39, 2.83, 20.92], [2.2, 8.44, 20.92], [4.39, 6.07, 21.39], [2.2, 0.45, 21.39], [0.0, 9.3, 21.86], [2.2, 3.69, 21.86], [2.22, 5.4, 23.78], [4.35, 11.04, 23.65], [2.15, 8.63, 24.28], [0.08, 3.09, 24.19], [2.11, 0.67, 24.59], [0.0, 6.32, 24.61], [4.34, 7.94, 26.56], [2.45, 2.58, 26.17], [4.06, 11.2, 26.94], [2.52, 5.53, 27.18], [0.71, 2.87, 27.67], [2.06, 8.84, 27.34], [1.85, 6.37, 40.87], [1.41, 9.18, 40.87], [0.66, 7.64, 40.07], [2.61, 10.44, 40.07], [3.61, 8.8, 39.29], [4.05, 5.99, 39.29], [1.9, 10.19, 38.26], [1.37, 7.39, 38.26], [0.51, 0.13, 37.51], [2.76, 8.55, 37.51], [3.57, 6.91, 36.7], [4.09, 9.72, 36.7], [1.91, 8.36, 35.7], [1.36, 11.17, 35.69], [0.54, 9.51, 34.92], [2.73, 6.7, 34.92], [3.57, 10.67, 34.13], [4.1, 7.87, 34.12], [1.88, 6.49, 33.13], [1.4, 9.29, 33.13], [0.55, 7.68, 32.32], [2.74, 10.45, 32.33], [3.58, 8.83, 31.54], [4.08, 6.06, 31.59], [1.89, 10.22, 30.55], [1.39, 7.47, 30.49], [0.44, 5.85, 29.76], [2.75, 8.67, 29.61], [3.59, 7.01, 28.85], [4.1, 9.93, 28.97], [1.85, 0.76, 40.87], [1.41, 3.57, 40.87], [0.66, 2.02, 40.07], [2.61, 4.83, 40.07], [3.61, 3.18, 39.29], [4.05, 0.38, 39.29], [1.9, 4.58, 38.26], [1.37, 1.77, 38.26], [0.51, 5.75, 37.51], [2.76, 2.94, 37.51], [3.57, 1.3, 36.7], [4.09, 4.11, 36.7], [1.91, 2.75, 35.7], [1.36, 5.55, 35.69], [0.54, 3.89, 34.92], [2.73, 1.09, 34.92], [3.57, 5.06, 34.12], [4.07, 2.27, 34.12], [1.86, 0.86, 33.14], [1.4, 3.69, 33.13], [0.54, 2.07, 32.34], [2.72, 4.87, 32.31], [3.6, 3.27, 31.51], [4.02, 0.47, 31.58], [1.8, 4.63, 30.53], [1.45, 1.79, 30.59], [0.56, 0.19, 29.86], [2.71, 3.0, 29.72], [3.7, 1.43, 28.94], [3.94, 4.34, 28.84]], "relaxed_positions_A": [[2.2, 1.33, 7.13], [0.0, 6.69, 7.15], [2.2, 4.59, 7.3], [4.39, 9.91, 7.54], [2.2, 7.66, 7.78], [0.0, 1.97, 7.78], [0.0, 3.76, 9.65], [2.2, 9.41, 9.73], [4.39, 6.97, 10.2], [2.2, 1.39, 10.26], [0.0, 10.21, 10.71], [2.2, 4.55, 10.68], [2.2, 6.31, 12.53], [4.39, 0.7, 12.53], [2.2, 9.55, 13.0], [4.39, 3.94, 13.0], [2.2, 1.56, 13.47], [0.0, 7.17, 13.47], [4.39, 8.89, 15.33], [2.2, 3.28, 15.33], [4.39, 0.91, 15.8], [2.2, 6.52, 15.8], [0.0, 4.14, 16.26], [2.2, 9.75, 16.26], [2.2, 0.25, 18.13], [4.39, 5.86, 18.13], [2.2, 3.49, 18.59], [4.39, 9.1, 18.59], [2.2, 6.72, 19.06], [0.0, 1.11, 19.06], [4.39, 2.83, 20.92], [2.2, 8.44, 20.92], [4.39, 6.07, 21.39], [2.2, 0.45, 21.39], [0.0, 9.3, 21.86], [2.2, 3.69, 21.86], [2.22, 5.39, 23.8], [4.34, 11.03, 23.66], [2.17, 8.62, 24.24], [0.08, 3.06, 24.19], [2.1, 0.64, 24.59], [0.01, 6.27, 24.64], [4.36, 7.92, 26.59], [2.46, 2.55, 26.19], [4.06, 11.2, 26.94], [2.51, 5.51, 27.17], [0.75, 2.87, 27.73], [2.07, 8.87, 27.33], [1.86, 6.34, 40.85], [1.42, 9.15, 40.86], [0.67, 7.61, 40.05], [2.62, 10.41, 40.05], [3.62, 8.77, 39.28], [4.06, 5.96, 39.28], [1.91, 10.17, 38.25], [1.38, 7.36, 38.24], [0.52, 0.11, 37.49], [2.77, 8.52, 37.49], [3.58, 6.89, 36.69], [4.1, 9.69, 36.69], [1.92, 8.33, 35.68], [1.37, 11.14, 35.68], [0.55, 9.48, 34.9], [2.74, 6.67, 34.9], [3.58, 10.65, 34.12], [4.11, 7.84, 34.11], [1.9, 6.47, 33.11], [1.4, 9.27, 33.12], [0.57, 7.67, 32.32], [2.75, 10.42, 32.32], [3.59, 8.8, 31.55], [4.12, 6.02, 31.61], [1.9, 10.2, 30.54], [1.38, 7.45, 30.48], [0.43, 5.83, 29.77], [2.75, 8.63, 29.61], [3.57, 6.97, 28.86], [4.11, 9.89, 29.0], [1.86, 0.73, 40.85], [1.42, 3.54, 40.86], [0.67, 2.0, 40.05], [2.62, 4.8, 40.05], [3.62, 3.16, 39.28], [4.06, 0.35, 39.28], [1.91, 4.55, 38.25], [1.38, 1.75, 38.24], [0.52, 5.72, 37.49], [2.77, 2.91, 37.49], [3.58, 1.27, 36.69], [4.1, 4.08, 36.69], [1.92, 2.72, 35.68], [1.37, 5.53, 35.68], [0.55, 3.87, 34.9], [2.74, 1.06, 34.9], [3.58, 5.04, 34.11], [4.09, 2.25, 34.11], [1.88, 0.84, 33.13], [1.4, 3.66, 33.12], [0.55, 2.04, 32.34], [2.73, 4.84, 32.3], [3.63, 3.25, 31.5], [4.03, 0.46, 31.59], [1.82, 4.61, 30.52], [1.43, 1.77, 30.59], [0.53, 0.15, 29.86], [2.7, 2.97, 29.72], [3.67, 1.39, 28.97], [3.92, 4.33, 28.86]], "largest_force_eV_per_A": 0.053}, "notes_on_the_results": {"warnings": ["The Fermi level has reached r²SCAN's own valence band, whose carriers hold it back, so the barriers are less sure. The edges are read just behind the relaxed atoms.", "A negative barrier's size isn't reliable, since the edges were corrected after the charge had settled, and the k-mesh misses the band's extremum. It means that there is little or no barrier, and that the other is about the gap."]}, "run_times": ["structure search with the learned potential PET-MAD and D3 (108 atoms): 229 s on 16 vCPUs (AMD EPYC).", "r²SCAN+rVV10 potentials and edges of a bulk crystal in our DFT code (6 atoms): 4 s on 16 vCPUs (AMD EPYC).", "HSE06 band edges of a bulk crystal in our DFT code (6 atoms): 20 s on 16 vCPUs (Intel Xeon).", "r²SCAN+rVV10 relaxation of a slab in our DFT code, 3 runs (48 to 108 atoms): 93 to 360 s each on 16 vCPUs (Intel Xeon).", "r²SCAN+rVV10 single point of a slab in our DFT code, 3 runs (48 to 108 atoms): 120 to 458 s each on 16 vCPUs (Intel Xeon)."]}